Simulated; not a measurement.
{"property": "wetting of a surface by a metal: the energies of its first pseudomorphic layers", "metal": "W", "substrate": "bare MgO(100)", "series": ["Whole layers on bare MgO(100), by the metal", "Whole layers of W, by the substrate"], "slab": "The slab was cut from the bulk crystal, with 3 planes, of which the lowest is held. Its back is bare and relaxed. Its cell has 6 atoms.", "method": "Plane-wave PAW DFT, with a dipole correction, a 16×16 k-mesh shifted off Γ and 0.15 eV of Gaussian smearing, from which the energies are extrapolated to none. r²SCAN+rVV10 (cutoff 570 eV) chose the structures. PBEsol (510 eV) and rev-vdW-DF2 (510 eV) relaxed those again wherever they give a value, with no wider search. All are on r²SCAN+rVV10's lattice. In the DFT code each final energy had a search for lower electronic states with collinear spins, which doesn't try every magnetic order. There is no spin–orbit, zero-point or thermal term, and no vibrations were calculated. The free atom is in each method's lowest state, which needn't be the real atom's.", "search": "Each layer has one atom in the face's smallest cell. It was relaxed from several symmetric places on each of the lowest stacks so far. Each method then relaxed the best again from a shifted start with no symmetry, while the other places may be saddles. The face's smallest cell allows nothing with a longer period, such as a slightly denser or looser layer, a dislocation, a ripple, or an alloy or antiferromagnetic order within a layer, any of which could lie lower. The clean face is unreconstructed too, which favours wetting where the real one reconstructs.", "definitions": "A layer's energy is the best stack's with it less the best without it, for each atom, over the unstrained bulk metal. If the first is negative, a whole layer is lower than large islands on this bare surface, so the metal wets it in equilibrium. If it's positive, this pseudomorphic layer alone doesn't wet.", "known_errors": "This method missed our own mark against measurements. In r²SCAN+rVV10 the first layer's sign gave the observed growth in 29 of 35 pairs, and wrongly said 'wets' in 1 and 'does not wet' in 5, while guessing that metals alone are wetted gets 29. Most of the latter misses are cobalt's. Real growth needn't be in equilibrium, and no nitride or carbide was among those pairs. On twelve of their own faces, metals' layers, which should be zero, were within 0.04 eV of it (about 1% of their cohesive energies). The smallest cell can hold a layer that isn't stable. ", "layers'_energies_over_the_bulk_metal_eV": {"layer 1": {"r²SCAN+rVV10": 3.71, "PBEsol": 3.6, "rev-vdW-DF2": 3.47}, "layer 2": {"r²SCAN+rVV10": 0.09, "PBEsol": -0.04, "rev-vdW-DF2": 0.0}, "layer 3": {"r²SCAN+rVV10": 0.6, "PBEsol": 0.49, "rev-vdW-DF2": 0.54}}, "agreement_on_the_sign": {"layer 1": "all 3 methods agree", "layer 2": "too close to tell, as a value is within 0.04 eV of zero", "layer 3": "all 3 methods agree"}, "first_layer's_change_of_the_surface_energy_J_per_m2": {"r²SCAN+rVV10": 6.76, "PBEsol": 6.56, "rev-vdW-DF2": 6.32}, "first_layer's_binding_against_free_atoms_eV": {"r²SCAN+rVV10": 4.64, "PBEsol": 5.54, "rev-vdW-DF2": 5.26}, "free_atom's_unpaired_electrons": {"r²SCAN+rVV10": 6.0, "PBEsol": 6.0, "rev-vdW-DF2": 6.0}, "bulk_metal_cohesive_energy_eV": {"r²SCAN+rVV10": 8.35, "PBEsol": 9.14, "rev-vdW-DF2": 8.73}, "in_r²SCAN+rVV10": {"surface_cell_ang": [[2.966, 0.0], [0.0, 2.966]], "bulk_metal": "bcc, with a = 3.162 Å", "principal_strains_of_the_layers_percent": {"against its own bcc (100)": [-6.2, -6.2]}, "clean_slab": {"highest_filled_and_lowest_empty_level_on_the_mesh_from_the_vacuum_eV": [-5.48, -1.31]}, "with 1 layer": {"neighbours_beneath_from_the_first_layer_up": ["1 O at 2.15 Å, and straight above O at a depth of 2.15 Å"], "top_layer's_other_places_over_this_one_eV": {"2 Mg at 3.09 Å and 2 O at 3.11 Å": 1.24, "1 Mg at 3.36 Å, and straight above Mg at a depth of 3.36 Å": 1.46}, "bader_charges_from_the_first_layer_up_e": [-0.1], "Hirshfeld_moments_from_the_first_layer_up_muB": [0.0], "top_layer's_d_band_centre_within_-10_to_8_eV_of_the_Fermi_level_eV": -0.05, "work_function_eV": 5.18, "atoms_ang": ["O 0.000 0.000 2.000", "Mg 1.483 1.483 2.040", "Mg 0.000 0.000 4.111", "O 1.483 1.483 4.130", "Mg 1.483 1.483 6.272", "O 0.000 0.000 6.187", "W 0.000 0.000 8.337"]}, "with 2 layers": {"neighbours_beneath_from_the_first_layer_up": ["1 O at 2.34 Å, and straight above O at a depth of 2.34 Å", "2 W at 2.43 Å"], "bader_charges_from_the_first_layer_up_e": [-0.04, -0.01], "Hirshfeld_moments_from_the_first_layer_up_muB": [0.0, 0.0], "top_layer's_d_band_centre_within_-10_to_8_eV_of_the_Fermi_level_eV": -0.04, "work_function_eV": 4.53, "atoms_ang": ["O 0.000 0.000 2.000", "Mg 1.483 1.483 2.040", "Mg 0.000 0.000 4.112", "O 1.483 1.483 4.128", "Mg 1.486 1.483 6.251", "O 0.002 0.000 6.196", "W 0.007 0.000 8.536", "W 1.870 1.483 10.107"]}, "with 3 layers": {"neighbours_beneath_from_the_first_layer_up": ["1 O at 2.25 Å, and straight above O at a depth of 2.25 Å", "4 W at 2.65 Å, and straight above Mg at a depth of 3.80 Å", "4 W at 2.65 Å, and straight above W at a depth of 3.24 Å"], "bader_charges_from_the_first_layer_up_e": [-0.11, 0.12, -0.08], "Hirshfeld_moments_from_the_first_layer_up_muB": [0.0, 0.0, 0.0], "top_layer's_d_band_centre_within_-10_to_8_eV_of_the_Fermi_level_eV": -0.03, "work_function_eV": 4.39, "atoms_ang": ["O 0.000 0.000 2.000", "Mg 1.483 1.483 2.040", "Mg 0.000 0.000 4.112", "O 1.483 1.483 4.129", "Mg 1.483 1.483 6.259", "O 0.000 0.000 6.188", "W 0.000 0.000 8.437", "W 1.483 1.483 10.062", "W 2.966 2.966 11.673"]}}, "run_times": ["r²SCAN+rVV10 relaxation of a clean slab (6 atoms): 30 s on 16 vCPUs (AMD EPYC).", "r²SCAN+rVV10 relaxation of whole layers, with the search for lower states, in the DFT code, 13 runs (7 to 9 atoms): 63 to 273 s each on 8 vCPUs (AMD EPYC).", "r²SCAN+rVV10 relaxation of whole layers from a shifted start, with no symmetry, in the DFT code, 7 runs (7 to 9 atoms): 27 to 174 s each on 8 vCPUs (AMD EPYC).", "PBEsol relaxation of a clean slab (6 atoms): 5 s on 16 vCPUs (AMD EPYC).", "PBEsol relaxation of whole layers, with the search for lower states, in the DFT code, 3 runs (7 to 9 atoms): 21 to 44 s each on 8 vCPUs (AMD EPYC).", "PBEsol relaxation of whole layers from a shifted start, with no symmetry, in the DFT code, 3 runs (7 to 9 atoms): 16 to 31 s each on 8 vCPUs (AMD EPYC).", "rev-vdW-DF2 relaxation of a clean slab (6 atoms): 7 s on 16 vCPUs (AMD EPYC).", "rev-vdW-DF2 relaxation of whole layers, with the search for lower states, in the DFT code, 3 runs (7 to 9 atoms): 29 to 68 s each on 8 vCPUs (AMD EPYC).", "rev-vdW-DF2 relaxation of whole layers from a shifted start, with no symmetry, in the DFT code, 3 runs (7 to 9 atoms): 24 to 43 s each on 8 vCPUs (AMD EPYC).", "r²SCAN+rVV10 single point of a clean slab, with the search for lower states, in the DFT code (6 atoms): 23 s on 16 vCPUs (AMD EPYC).", "r²SCAN+rVV10 states of a free atom in the DFT code (1 atoms): 43 s on 8 vCPUs (AMD EPYC).", "r²SCAN+rVV10 relaxation of a bulk metal in the DFT code (1 atoms): 11 s on 8 vCPUs (AMD EPYC).", "PBEsol single point of a clean slab, with the search for lower states, in the DFT code (6 atoms): 16 s on 16 vCPUs (AMD EPYC).", "PBEsol states of a free atom in the DFT code (1 atoms): 14 s on 8 vCPUs (AMD EPYC).", "PBEsol relaxation of a bulk metal in the DFT code (1 atoms): 8 s on 8 vCPUs (AMD EPYC).", "rev-vdW-DF2 single point of a clean slab, with the search for lower states, in the DFT code (6 atoms): 17 s on 16 vCPUs (AMD EPYC).", "rev-vdW-DF2 states of a free atom in the DFT code (1 atoms): 27 s on 8 vCPUs (AMD EPYC).", "rev-vdW-DF2 relaxation of a bulk metal in the DFT code (1 atoms): 9 s on 8 vCPUs (AMD EPYC)."]}